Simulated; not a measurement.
{"material": "R-3m CaCN₂(01-12) on P-3m1 CaMg₂Sb₂(10-11)", "family": "junctions of semiconductors and insulators", "design": {"substrate": "CaMg2Sb2", "film": "CaCN2", "fit": 1}, "method": "One abrupt interface between two stoichiometric slabs in vacuum, at 0 K, with the film strained to the substrate. Indices are on the axes of each space group's standard setting. Each crystal was relaxed beforehand in r²SCAN+rVV10 in VASP. The learned potential PET-MAD ranked its faces and endings, and with D3 chose the arrangement, and but for magnetic metals and some other magnets set the film's thinning and inner displacements and each slab's far face, which DFT holds as they are. r²SCAN+rVV10 in our DFT code (PAW, 480 eV, dipole correction) relaxed up to 6 Å on each side of the interface, and the same atoms of each slab alone, for up to three pairs of endings. The values are those of the pair with the highest work of separation less the cost of its two cuts, which is the potential's less what the bare slabs gain in DFT. Band edges are those of the unstrained bulk crystals in HSE06, plus any spin–orbit shift from r²SCAN in VASP, lined up by the atoms' potentials in each slab's middle, and followed to the interface along any field there.", "check_against_measurements": {"summary": "The valence offsets were compared with published measurements on 103 pairs, whatever face was measured, and the conduction offsets on 40, many of them derived from measured gaps. They were 0.91 and 0.93 eV off (root mean square). Half of the valence offsets were within 0.38 eV, but 19 missed by over 1 eV, and the worst by 3.9 eV. Sorted afterwards, those with a face that is said to be made neutral by a partly filled plane, or with a warning of a field, did no better than predicting no change, and those with a gap of over 6 eV were about 1.2 eV off. The work and the dipole are unchecked. About a fifth of the library was added after this comparison: most of its magnets, ordered alloys and semimetals, every crystal of over 24 atoms, and those with Pr, Nd or a noble gas.", "properties": {"valence offset": {"bar": "missed, with a mean error in a change of 0.92 eV, against a bar of 0.35 and 1.76 for predicting no change", "least_change_taken_as_resolved": "0.95 eV"}, "conduction offset": {"bar": "missed, with a mean error in a change of 0.70 eV, against a bar of 0.35 and 1.42 for predicting no change", "least_change_taken_as_resolved": "0.95 eV"}}}, "known_limit": "Our DFT code often warns that a k-mesh, which is shifted off Γ, lacks the crystal's symmetry. For 107 bulk crystals with that warning, the HSE06 gaps were within 0.1 eV of VASP's. Its effect on the slabs is untested.", "warnings": ["Nothing tests how far the two crystals would react in time, or whether this interface could be grown. Other faces, endings or oxygen contents can give very different values."], "caution": "Some of these results are doubtful; see the notes after them.", "substrate": {"formula": "CaMg2Sb2", "space_group": "P-3m1", "lattice_lengths_A": [4.652, 4.652, 7.538], "face": "(10-11)", "cells_in_the_ending": 1, "outer_planes_before_relaxing": "Mg, Sb at 0.7 Å, Ca at 1.1 Å, Sb at 1.4 Å", "on_the_relaxed_bare_face": "each element's outermost atom lies at a depth of 0.0 Å for Mg, 0.3 Å for Sb and 0.9 Å for Ca", "hse06_gap_eV": 1.17, "r2scan_rvv10_gap_without_spin_orbit_coupling_eV": 1.15, "spin_orbit_coupling_included": true, "bare_ionisation_energy_eV": 3.86, "bare_electron_affinity_eV": 2.68}, "film": {"formula": "CaCN2", "space_group": "R-3m", "lattice_lengths_A": [3.667, 3.667, 14.834], "face": "(01-12)", "cells_in_the_ending": 1, "outer_planes_before_relaxing": "N, CaC at 0.5 Å, N at 1.0 Å, N at 2.9 Å", "on_the_relaxed_bare_face": "each element's outermost atom lies at a depth of 0.0 Å for N, 0.3 Å for C and 0.3 Å for Ca", "note": "The lattice lengths are the unstrained crystal's, and the bare levels the strained film's.", "hse06_gap_eV": 4.85, "r2scan_rvv10_gap_without_spin_orbit_coupling_eV": 3.92, "spin_orbit_coupling_included": false, "bare_ionisation_energy_eV": 5.39, "bare_electron_affinity_eV": 0.54}, "fit": "4 cells of CaCN₂(01-12) on 2 of CaMg₂Sb₂(10-11), with [4-3-11] along [2-1-1-3], in 79.5 Å² and 182 atoms; the film is strained by +3.7% and −2.9% in the plane and −0.6% along its normal", "values": {"valence_offset_eV": -2.7, "conduction_offset_eV": 0.98, "work_of_separation_J_per_m2": 0.67, "shortest_distance_across_A": 2.14, "interface_dipole_eV": -1.16, "alignment": "straddling (type I), with the lower conduction edge in CaMg₂Sb₂ and the higher valence edge in CaMg₂Sb₂"}, "standard_errors": {}, "definitions": {"valence_offset_eV": "The film's valence edge less the substrate's.", "conduction_offset_eV": "The film's conduction edge less the substrate's.", "work_of_separation_J_per_m2": "The energy to part the interface into two relaxed slabs, with the film still strained.", "shortest_distance_across_A": "The shortest distance between an atom of the substrate and one of the film.", "interface_dipole_eV": "How far joining raises the film's levels against the substrate's, from where a common vacuum level puts them."}, "search": ["the learned potential PET-MAD, with D3's dispersion, relaxed 32 placings, and has a work of separation of 0.82 J/m² for this one", "CaMg₂Sb₂ ends, before relaxing and in one cell of its face, in Mg, Sb at 0.7 Å, Ca at 1.1 Å, Sb at 1.4 Å", "CaCN₂ ends, before relaxing and in one cell of its face, in N, CaC at 0.5 Å, N at 1.0 Å, N at 2.9 Å"], "other_endings": [], "bonding": "shortest distance across 2.14 Å (N–Mg, the film's atom first); contacts within 1.17 times their covalent radii and 0.7 Å of both atoms' shortest: N–Mg 2.5 per nm² at 2.14–2.22 Å, N–Ca 2.5 per nm² at 2.58–2.60 Å, Ca–Sb 2.5 per nm² at 3.37–3.39 Å", "structure": {"cell_A": [[2.326, 8.547, 0.0], [-9.304, 0.0, 0.0], [0.0, 0.0, 56.0]], "symbols": "Mg Sb Ca Sb Mg Mg Sb Ca Sb Mg Mg Sb Ca Sb Mg Mg Sb Ca Sb Mg Mg Sb Ca Sb Mg Mg Sb Ca Sb Mg Mg Sb Ca Sb Mg Mg Sb Ca Sb Mg Mg Sb Ca Sb Mg Mg Sb Ca Sb Mg Mg Sb Ca Sb Mg Mg Sb Ca Sb Mg Mg Sb Ca Sb Mg Mg Sb Ca Sb Mg N Ca C N N Ca C N N Ca C N N Ca C N N Ca C N N Ca C N N Ca C N N Ca C N N Ca C N N Ca C N N Ca C N N Ca C N N Ca C N N Ca C N N Ca C N N Ca C N N Ca C N N Ca C N N Ca C N N Ca C N N Ca C N N Ca C N N Ca C N N Ca C N N Ca C N N Ca C N N Ca C N N Ca C N", "substrate_atoms": 70, "positions_from_the_learned_potential_A": [[-4.65, 2.03, 6.53], [-2.33, 3.49, 6.89], [-4.65, 5.76, 7.37], [-2.33, 7.97, 7.46], [-2.33, 0.82, 8.34], [-2.32, 3.86, 9.73], [-4.65, 5.33, 10.51], [-2.33, 7.62, 10.77], [-2.33, 1.32, 11.12], [-4.65, 2.77, 11.87], [-4.65, 5.78, 13.3], [-2.33, 7.23, 14.05], [-2.33, 0.95, 14.36], [-4.65, 3.22, 14.67], [-2.33, 4.67, 15.42], [-2.33, 7.68, 16.86], [-2.33, 0.58, 17.6], [-4.65, 2.85, 17.91], [-2.33, 5.12, 18.23], [-4.65, 6.57, 18.97], [-2.33, 1.03, 20.41], [-4.65, 2.48, 21.16], [-2.33, 4.75, 21.47], [-4.65, 7.02, 21.78], [-2.33, 8.47, 22.53], [-4.65, 2.93, 23.96], [-2.33, 4.39, 24.63], [-4.64, 6.64, 25.08], [-4.67, 0.39, 25.32], [-2.29, 1.8, 26.03], [-2.29, 4.83, 27.44], [-4.65, 6.2, 28.33], [-2.52, 8.54, 28.62], [-2.18, 2.17, 28.77], [-4.51, 3.57, 29.35], [-0.0, 2.03, 6.53], [-6.98, 3.49, 6.89], [-0.0, 5.76, 7.37], [-6.98, 7.97, 7.46], [-6.98, 0.82, 8.34], [-6.98, 3.86, 9.73], [-0.0, 5.33, 10.51], [-6.98, 7.62, 10.77], [-6.98, 1.32, 11.12], [0.0, 2.77, 11.87], [-0.0, 5.78, 13.3], [-6.98, 7.23, 14.05], [-6.98, 0.95, 14.36], [-0.0, 3.22, 14.67], [-6.98, 4.67, 15.42], [-6.98, 7.68, 16.86], [-6.98, 0.58, 17.6], [-0.0, 2.85, 17.91], [-6.98, 5.12, 18.23], [0.0, 6.57, 18.97], [-6.98, 1.03, 20.41], [0.0, 2.48, 21.16], [-6.98, 4.75, 21.47], [-0.0, 7.02, 21.78], [-6.98, 8.47, 22.53], [-0.0, 2.93, 23.96], [-6.98, 4.42, 24.64], [-0.01, 6.67, 25.04], [0.04, 0.35, 25.3], [-6.99, 1.88, 26.07], [-7.03, 4.91, 27.47], [-0.09, 6.38, 28.22], [-7.02, 8.4, 28.66], [-7.04, 2.33, 28.84], [0.01, 3.89, 29.46], [-4.28, 4.48, 49.47], [-4.83, 2.18, 49.09], [-5.08, 5.34, 49.18], [-2.41, 1.94, 48.85], [-4.89, 2.25, 46.68], [-2.48, 2.02, 46.32], [-5.68, 3.09, 46.27], [-3.57, 6.07, 45.86], [-2.68, 2.2, 43.86], [-6.6, 4.15, 43.39], [-3.4, 3.08, 43.39], [-4.12, 3.96, 42.92], [-6.81, 4.41, 40.96], [-4.33, 4.22, 40.49], [-4.04, 1.01, 40.49], [-1.86, 4.03, 40.02], [-4.54, 4.48, 38.06], [-4.97, 2.16, 37.59], [-5.27, 5.36, 37.59], [-2.5, 1.97, 37.12], [-5.07, 2.36, 35.12], [-2.64, 2.1, 34.72], [-5.88, 3.18, 34.73], [-3.7, 6.23, 34.14], [-2.56, 2.09, 32.26], [-6.57, 3.82, 31.93], [-3.37, 2.9, 31.85], [-4.2, 3.73, 31.45], [-7.18, 2.34, 49.47], [-7.73, 0.04, 49.09], [-7.99, 3.2, 49.18], [-2.99, 8.35, 48.85], [-7.8, 0.11, 46.68], [-3.07, 8.43, 46.32], [-8.59, 0.95, 46.27], [-6.47, 3.93, 45.86], [-5.58, 0.06, 43.86], [-0.2, 2.01, 43.39], [-6.31, 0.94, 43.39], [-7.03, 1.82, 42.92], [-0.41, 2.27, 40.96], [-7.24, 2.08, 40.49], [-4.62, 7.42, 40.49], [-4.76, 1.89, 40.02], [-7.45, 2.35, 38.06], [-7.88, 0.02, 37.59], [-8.17, 3.23, 37.59], [-3.08, 8.38, 37.12], [-7.99, 0.17, 35.15], [-5.6, 0.04, 34.68], [-8.75, 1.04, 34.76], [-6.69, 4.01, 34.31], [-2.89, 8.44, 31.07], [-0.04, 1.7, 31.97], [-6.03, 0.64, 31.65], [-6.82, 1.33, 32.26], [-1.37, 6.61, 49.47], [-1.92, 4.32, 49.09], [-2.17, 7.48, 49.18], [0.5, 4.08, 48.85], [-1.98, 4.38, 46.68], [0.42, 4.15, 46.32], [-2.77, 5.22, 46.27], [-0.66, 8.2, 45.86], [0.23, 4.33, 43.86], [-3.69, 6.28, 43.39], [-0.49, 5.21, 43.39], [-1.21, 6.09, 42.92], [-3.9, 6.55, 40.96], [-1.42, 6.36, 40.49], [-1.13, 3.15, 40.49], [1.05, 6.17, 40.02], [-1.64, 6.62, 38.06], [-2.07, 4.3, 37.59], [-2.36, 7.5, 37.59], [0.41, 4.11, 37.12], [-2.2, 4.52, 35.08], [0.21, 4.27, 34.75], [-2.95, 5.37, 34.61], [-0.84, 8.3, 34.18], [0.3, 4.03, 31.61], [-3.69, 6.14, 31.67], [-0.5, 4.97, 31.8], [-1.27, 5.88, 31.96], [-0.79, 0.2, 49.47], [0.99, 6.45, 49.09], [-1.59, 1.06, 49.18], [-5.9, 6.21, 48.85], [0.92, 6.52, 46.68], [-5.97, 6.29, 46.32], [0.13, 7.36, 46.27], [-0.08, 1.79, 45.86], [-6.16, 6.47, 43.86], [-0.78, 8.42, 43.39], [-6.89, 7.35, 43.39], [1.69, 8.23, 42.92], [-3.32, 0.13, 40.96], [1.48, 8.49, 40.49], [-7.53, 5.29, 40.49], [-5.35, 8.3, 40.02], [-1.05, 0.21, 38.06], [0.84, 6.43, 37.59], [-1.78, 1.09, 37.59], [-5.99, 6.24, 37.12], [0.73, 6.62, 35.05], [-6.12, 6.36, 34.67], [-0.06, 7.46, 34.63], [-0.21, 1.91, 34.33], [-6.15, 6.28, 32.13], [-0.58, 8.2, 31.72], [-6.81, 7.16, 31.61], [1.83, 8.08, 31.11]], "relaxed_positions_A": [[-4.65, 2.03, 6.53], [-2.33, 3.49, 6.89], [-4.65, 5.76, 7.37], [-2.33, 7.97, 7.46], [-2.33, 0.82, 8.34], [-2.32, 3.86, 9.73], [-4.65, 5.33, 10.51], [-2.33, 7.62, 10.77], [-2.33, 1.32, 11.12], [-4.65, 2.77, 11.87], [-4.65, 5.78, 13.3], [-2.33, 7.23, 14.05], [-2.33, 0.95, 14.36], [-4.65, 3.22, 14.67], [-2.33, 4.67, 15.42], [-2.33, 7.68, 16.86], [-2.33, 0.58, 17.6], [-4.65, 2.85, 17.91], [-2.33, 5.12, 18.23], [-4.65, 6.57, 18.97], [-2.33, 1.03, 20.41], [-4.65, 2.48, 21.16], [-2.33, 4.75, 21.47], [-4.65, 7.02, 21.78], [-2.33, 8.47, 22.53], [-4.65, 2.93, 23.96], [-2.32, 4.37, 24.68], [-4.64, 6.63, 25.04], [-4.67, 0.38, 25.35], [-2.29, 1.78, 26.03], [-2.28, 4.85, 27.45], [-4.64, 6.19, 28.38], [-2.51, 8.54, 28.57], [-2.16, 2.16, 28.8], [-4.48, 3.54, 29.37], [-0.0, 2.03, 6.53], [-6.98, 3.49, 6.89], [-0.0, 5.76, 7.37], [-6.98, 7.97, 7.46], [-6.98, 0.82, 8.34], [-6.98, 3.86, 9.73], [-0.0, 5.33, 10.51], [-6.98, 7.62, 10.77], [-6.98, 1.32, 11.12], [0.0, 2.77, 11.87], [0.0, 5.78, 13.3], [-6.98, 7.23, 14.05], [-6.98, 0.95, 14.36], [0.0, 3.22, 14.67], [-6.98, 4.67, 15.42], [-6.98, 7.68, 16.86], [-6.98, 0.58, 17.6], [0.0, 2.85, 17.91], [-6.98, 5.12, 18.23], [0.0, 6.57, 18.97], [-6.98, 1.03, 20.41], [0.0, 2.48, 21.16], [-6.98, 4.75, 21.47], [0.0, 7.02, 21.78], [-6.98, 8.47, 22.53], [0.0, 2.93, 23.96], [-6.99, 4.41, 24.71], [-0.02, 6.66, 25.04], [0.04, 0.34, 25.33], [-7.0, 1.87, 26.08], [-7.04, 4.92, 27.51], [-0.09, 6.4, 28.34], [-6.97, 8.41, 28.61], [-7.03, 2.33, 28.91], [0.0, 3.89, 29.52], [-4.27, 4.47, 49.36], [-4.82, 2.17, 48.98], [-5.08, 5.33, 49.07], [-2.4, 1.93, 48.74], [-4.89, 2.24, 46.57], [-2.48, 2.01, 46.21], [-5.68, 3.08, 46.16], [-3.56, 6.06, 45.74], [-2.67, 2.19, 43.75], [-6.59, 4.14, 43.28], [-3.39, 3.07, 43.28], [-4.12, 3.95, 42.81], [-6.8, 4.4, 40.85], [-4.32, 4.22, 40.38], [-4.04, 1.01, 40.38], [-1.85, 4.03, 39.91], [-4.54, 4.48, 37.95], [-4.97, 2.15, 37.48], [-5.26, 5.36, 37.48], [-2.49, 1.96, 37.01], [-5.04, 2.37, 35.06], [-2.63, 2.1, 34.62], [-5.87, 3.19, 34.7], [-3.7, 6.24, 34.13], [-2.5, 2.06, 32.23], [-6.53, 3.79, 31.91], [-3.32, 2.88, 31.87], [-4.16, 3.72, 31.48], [-7.18, 2.34, 49.36], [-7.73, 0.04, 48.98], [-7.98, 3.2, 49.07], [-2.98, 8.34, 48.74], [-7.79, 0.1, 46.57], [-3.06, 8.42, 46.21], [-8.58, 0.95, 46.16], [-6.47, 3.93, 45.74], [-5.58, 0.05, 43.75], [-0.19, 2.0, 43.28], [-6.3, 0.93, 43.28], [-7.02, 1.81, 42.81], [-0.41, 2.27, 40.85], [-7.23, 2.08, 40.38], [-4.62, 7.42, 40.38], [-4.76, 1.89, 39.91], [-7.44, 2.34, 37.95], [-7.88, 0.02, 37.48], [-8.17, 3.22, 37.48], [-3.08, 8.37, 37.01], [-7.99, 0.16, 35.08], [-5.61, 0.07, 34.52], [-8.75, 1.05, 34.71], [-6.7, 4.02, 34.32], [-2.87, 8.43, 31.13], [0.02, 1.69, 31.92], [-6.0, 0.63, 31.71], [-6.78, 1.32, 32.35], [-1.36, 6.61, 49.36], [-1.91, 4.31, 48.98], [-2.17, 7.47, 49.07], [0.5, 4.07, 48.74], [-1.98, 4.38, 46.57], [0.43, 4.15, 46.21], [-2.77, 5.22, 46.16], [-0.65, 8.2, 45.74], [0.24, 4.33, 43.75], [-3.68, 6.28, 43.28], [-0.49, 5.21, 43.28], [-1.21, 6.09, 42.81], [-3.89, 6.54, 40.85], [-1.42, 6.35, 40.38], [-1.13, 3.15, 40.38], [1.06, 6.16, 39.91], [-1.63, 6.62, 37.95], [-2.06, 4.29, 37.48], [-2.35, 7.49, 37.48], [0.41, 4.1, 37.01], [-2.2, 4.51, 35.02], [0.2, 4.3, 34.59], [-2.95, 5.38, 34.58], [-0.85, 8.31, 34.14], [0.33, 4.04, 31.71], [-3.65, 6.12, 31.62], [-0.47, 4.99, 31.89], [-1.25, 5.89, 32.04], [-0.78, 0.2, 49.36], [0.99, 6.45, 48.98], [-1.59, 1.06, 49.07], [-5.89, 6.21, 48.74], [0.93, 6.51, 46.57], [-5.97, 6.29, 46.21], [0.14, 7.36, 46.16], [-0.07, 1.79, 45.74], [-6.16, 6.46, 43.75], [-0.77, 8.41, 43.28], [-6.88, 7.34, 43.28], [1.7, 8.22, 42.81], [-3.31, 0.13, 40.85], [1.49, 8.49, 40.38], [-7.52, 5.28, 40.38], [-5.34, 8.3, 39.91], [-1.05, 0.21, 37.95], [0.85, 6.43, 37.48], [-1.77, 1.08, 37.48], [-5.98, 6.24, 37.01], [0.75, 6.64, 34.98], [-6.11, 6.36, 34.58], [-0.06, 7.47, 34.57], [-0.21, 1.92, 34.31], [-6.11, 6.22, 32.11], [-0.53, 8.18, 31.6], [-6.76, 7.13, 31.62], [1.9, 8.06, 31.14]], "largest_force_eV_per_A": 0.104}, "notes_on_the_results": {"warnings": ["The joined cell has rearranged, moving an atom of N in CaCN₂ by 1.5 Å, and another search could end elsewhere."]}, "run_times": ["structure search with the learned potential PET-MAD and D3 (182 atoms): 618 s on 16 vCPUs (AMD EPYC).", "r²SCAN+rVV10 potentials and edges of a bulk crystal in our DFT code, 2 runs (4 to 5 atoms): 5 to 6 s each on 16 vCPUs (AMD EPYC, Intel Xeon).", "HSE06 band edges of a bulk crystal in our DFT code, 2 runs (4 to 5 atoms): 7 to 8 s each on 16 vCPUs (AMD EPYC, Intel Xeon).", "r²SCAN+rVV10 relaxation of a slab in our DFT code, 3 runs (70 to 182 atoms): 40 to 895 s each on 16 vCPUs (AMD EPYC).", "r²SCAN+rVV10 single point of a slab in our DFT code, 3 runs (70 to 182 atoms): 65 to 495 s each on 16 vCPUs (AMD EPYC)."]}